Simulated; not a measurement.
{"formula": "CeH2Cl", "space_group": "P-3m1", "property": "band gap", "method": {"name": "HSE06, without phonons or spin–orbit coupling", "program": "dft", "known_error": "We have no test on such magnets, and in our tests on 44 magnetic insulators of 3d metals HSE06 missed the measured gap by 0.7 eV on average."}, "notes": ["The least direct gap is taken within one spin.", "HSE06's band edges were sought on its k-mesh, at points where the ground state's bands lie at or near their edges, and where its own levels pointed to a narrower gap. So a place that symmetry doesn't fix is usually taken from those bands, and is only rough.", "Coordinates of k are in the reciprocal axes of the conventional cell.", "The remaining notes are on the crystal's structure and ground state.", "r²SCAN leaves the 4f electron of trivalent Ce at the Fermi level, which can make an insulator a metal. A partly filled 4f shell has several states in r²SCAN, and a calculation can end in one that is up to 0.1 eV per atom above the lowest.", "r²SCAN+rVV10 can choose the wrong magnetic order, or give one to a crystal that really has none."], "caution": "The crystal's structure or ground state is in some doubt; see the notes after the results.", "structure": {"cell": {"a": 3.927, "c": 9.92}, "sites": [["Ce", "2d", "1/3", "2/3", 0.1725], ["H", "2c", 0, 0, 0.1467], ["H", "2d", "1/3", "2/3", 0.9346], ["Cl", "2d", "1/3", "2/3", 0.6466]], "relaxed_in": "r²SCAN+rVV10", "starting_structure": "a guess, made by putting other elements into another crystal's structure, and relaxing or resizing it with learned potentials"}, "values": {"band_gap_eV": 3.02, "gap_type": "between opposite spins", "valence_top_at": "A", "conduction_bottom_at": "near k = (0.35, 0.27, 0.1)", "least_direct_gap_eV": 3.36, "least_direct_gap_at": "Γ"}, "ground_state": {"method": "r²SCAN+rVV10", "program": "dft", "energy_above_hull_meV_per_atom": 0, "band_gap_eV": 0.58, "magnetic_order": "ferromagnetic", "kind_of_order_is_decided_in_this_method": false}, "notes_on_the_results": {"notes": ["The valence top is in the minority spin, and the conduction bottom in the other.", "HSE06 was started in more than one way, since it can stay in whichever state of an open shell it begins with.", "The run that is given began from a filling of the orbitals that a search in PBEsol+U had found, with a U on the d or f orbitals in its semilocal first stage alone.", "It ends 32 meV per atom below the state that HSE06 reaches from r²SCAN+rVV10's moments alone, on the same structure.", "The remaining notes are on the crystal's structure and ground state.", "The magnetic order is undecided, since the lowest states are too close to rank with confidence.", "The gap depends on the order: in r²SCAN+rVV10 and on the same k-points, another state, with opposed spins and no net moment, has a gap that is 0.15 eV wider.", "A distortion to a lower symmetry strains the crystal by up to 0.5% and shifts atoms by up to 0.02 Å, which is averaged out in the structure that is given."]}, "run_times": {"this_property": ["HSE06 single point with band energies, 2 runs (8 atoms, 54 k-points, bands at 6 k-points, spin-polarised): 1.9 to 3.3 min each on 16 vCPUs (Intel Xeon).", "PBEsol+U single point (8 atoms, 30 k-points, spin-polarised): 73 s on 4 vCPUs (Intel Xeon).", "PBEsol+U single point (8 atoms, 30 k-points, spin-polarised): 6 s on 16 vCPUs (Intel Xeon).", "PBEsol+U search for the lowest filling of the orbitals (8 atoms, 30 k-points, spin-polarised, light settings): 37 s on 4 vCPUs (Intel Xeon).", "Together these used 92 vCPU-minutes."]}}